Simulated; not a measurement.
{"series": "Ordered monolayers: R = dodecyl; bare Nb(110); 3.72 molecules per nm²", "what_changes": "the head", "about": "These values are gathered from the members' own records, and the series may have further members that aren't given here. A pair of members is compared in the methods that have both. The methods disagree on it if two put it in opposite orders, each by more than any stated margin, and it's otherwise too close to tell if one is within that margin. Signs are counted likewise. A percentage is null where the mean size is within the margin. Agreement between methods doesn't show that they're right.", "quantities": [{"quantity": "the energy of the equation, per molecule, in eV", "methods_and_checks": ["Plane-wave PAW DFT in VASP 6.6.1, at 0 K with no vibrations. rev-vdW-DF2 relaxed the structures, and r²SCAN+rVV10, optB88-vdW and BEEF-vdW are single points on those. These calculations missed our marks against measured monolayers, as their changes of work function are off by 69 to 87%, mostly too negative, and their energies are unchecked. A second, harder search of 55 random layers found a packing over 0.1 eV lower for 3 of them, by up to 0.3 eV (16%). It moved their changes of work function, which depend strongly on the packing, by about 0.14 eV (12%) on average, and by up to 1.6 eV."], "members": [{"member": "R–COOH → RCOO* + ½ H₂", "note": "A carboxylate has bent over, and binds through its carbon too, with two single C–O bonds. Its dipole is unlike the upright form's.", "rev-vdW-DF2": -4.2, "r²SCAN+rVV10": -4.51, "optB88-vdW": -4.63, "BEEF-vdW": -3.45}, {"member": "R–NH₂ → RNH₂*", "rev-vdW-DF2": -1.9, "r²SCAN+rVV10": -1.99, "optB88-vdW": -2.31, "BEEF-vdW": -1.43}, {"member": "R–PO(OH)₂ → RPO₃H* + ½ H₂", "rev-vdW-DF2": -4.05, "r²SCAN+rVV10": -4.3, "optB88-vdW": -4.58, "BEEF-vdW": -3.47}, {"member": "R–SH → RS* + ½ H₂", "rev-vdW-DF2": -3.67, "r²SCAN+rVV10": -3.9, "optB88-vdW": -3.98, "BEEF-vdW": -3.28}], "agreement": {"margin": 0.1, "all methods": {"on_each_member's_sign": {"agree": 4, "disagree": 0}, "on_each_pair's_order": {"agree": 5, "disagree": 0, "too_close_to_tell": 1}}, "r²SCAN+rVV10 against rev-vdW-DF2": {"on_each_member's_sign": {"agree": 4, "disagree": 0}, "on_each_pair's_order": {"agree": 6, "disagree": 0}, "mean_difference": -0.22, "mean_absolute_difference_as_percent_of_the_mean_size": 6.4, "mean_absolute_difference_in_changes_between_members_as_percent_of_their_mean_size": 9.3}, "optB88-vdW against rev-vdW-DF2": {"on_each_member's_sign": {"agree": 4, "disagree": 0}, "on_each_pair's_order": {"agree": 5, "disagree": 0, "too_close_to_tell": 1}, "mean_difference": -0.42, "mean_absolute_difference_as_percent_of_the_mean_size": 12.2, "mean_absolute_difference_in_changes_between_members_as_percent_of_their_mean_size": 9.3}, "BEEF-vdW against rev-vdW-DF2": {"on_each_member's_sign": {"agree": 4, "disagree": 0}, "on_each_pair's_order": {"agree": 5, "disagree": 0, "too_close_to_tell": 1}, "mean_difference": 0.547, "mean_absolute_difference_as_percent_of_the_mean_size": 15.8, "mean_absolute_difference_in_changes_between_members_as_percent_of_their_mean_size": 16.3}}}, {"quantity": "the change of work function, in eV", "methods_and_checks": ["Plane-wave PAW DFT in VASP 6.6.1, at 0 K with no vibrations. rev-vdW-DF2 relaxed the structures, and r²SCAN+rVV10, optB88-vdW and BEEF-vdW are single points on those. These calculations missed our marks against measured monolayers, as their changes of work function are off by 69 to 87%, mostly too negative, and their energies are unchecked. A second, harder search of 55 random layers found a packing over 0.1 eV lower for 3 of them, by up to 0.3 eV (16%). It moved their changes of work function, which depend strongly on the packing, by about 0.14 eV (12%) on average, and by up to 1.6 eV."], "members": [{"member": "R–COOH → RCOO* + ½ H₂", "note": "A carboxylate has bent over, and binds through its carbon too, with two single C–O bonds. Its dipole is unlike the upright form's.", "rev-vdW-DF2": -1.02, "r²SCAN+rVV10": -1.17, "optB88-vdW": -0.97, "BEEF-vdW": -0.9}, {"member": "R–NH₂ → RNH₂*", "rev-vdW-DF2": -2.33, "r²SCAN+rVV10": -2.48, "optB88-vdW": -2.33, "BEEF-vdW": -2.31}, {"member": "R–PO(OH)₂ → RPO₃H* + ½ H₂", "rev-vdW-DF2": -2.0, "r²SCAN+rVV10": -2.17, "optB88-vdW": -1.98, "BEEF-vdW": -1.91}, {"member": "R–SH → RS* + ½ H₂", "rev-vdW-DF2": -1.9, "r²SCAN+rVV10": -2.03, "optB88-vdW": -1.87, "BEEF-vdW": -1.79}], "agreement": {"margin": 0.3, "all methods": {"on_each_member's_sign": {"agree": 4, "disagree": 0}, "on_each_pair's_order": {"agree": 5, "disagree": 0, "too_close_to_tell": 1}}, "r²SCAN+rVV10 against rev-vdW-DF2": {"on_each_member's_sign": {"agree": 4, "disagree": 0}, "on_each_pair's_order": {"agree": 5, "disagree": 0, "too_close_to_tell": 1}, "mean_difference": -0.15, "mean_absolute_difference_as_percent_of_the_mean_size": 8.3, "mean_absolute_difference_in_changes_between_members_as_percent_of_their_mean_size": 3.0}, "optB88-vdW against rev-vdW-DF2": {"on_each_member's_sign": {"agree": 4, "disagree": 0}, "on_each_pair's_order": {"agree": 5, "disagree": 0, "too_close_to_tell": 1}, "mean_difference": 0.025, "mean_absolute_difference_as_percent_of_the_mean_size": 1.4, "mean_absolute_difference_in_changes_between_members_as_percent_of_their_mean_size": 4.0}, "BEEF-vdW against rev-vdW-DF2": {"on_each_member's_sign": {"agree": 4, "disagree": 0}, "on_each_pair's_order": {"agree": 5, "disagree": 0, "too_close_to_tell": 1}, "mean_difference": 0.085, "mean_absolute_difference_as_percent_of_the_mean_size": 4.7, "mean_absolute_difference_in_changes_between_members_as_percent_of_their_mean_size": 7.9}}}]}